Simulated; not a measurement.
{"formula": "BaHf4(PO4)6", "space_group": "R-3", "property": "phonon spectrum", "method": {"name": "harmonic phonons by finite displacements in r²SCAN", "program": "The DFT code for the forces and phonopy 4.13 for the interpolation, with our own scripts for the force constants and sums", "known_error": "In our tests of r²SCAN on insulators without moments, the highest optical frequency at Γ, without any longitudinal shift, was typically 1.3% from the measured one (91 crystals) and the entropy at 298 K 1.2% (62), with nine in ten within about 6 and 4%, but one soft polar mode was 30% too low."}, "notes": ["The force constants are from frozen waves at 4 distinct wavevectors, on a superlattice that is at least 17 Å across.", "The LO–TO splitting is from Born charges and ε∞ found by perturbation theory with r²SCAN.", "The optical frequencies at Γ are without the shift of the longitudinal modes.", "The sums over the modes are given whether or not the crystal survives to each temperature, and leave out anharmonicity and thermal expansion.", "An instability between the calculated wavevectors could be missed, as could a weak one to a uniform strain.", "The Debye temperature is that of a Debye spectrum with the same mean frequency, and can lie far from the usual one, which rests on the sound waves.", "The dispersion's lines are in the reciprocal axes of the conventional cell, and run from Γ up to the wave that doubles the primitive cell. A point with * is interpolated, which is least sure for the lowest branches, and can make a real mode imaginary. At ζ = 0 the longitudinal modes have their shift for that direction. Only the lowest and the highest modes are listed, and … stands for the rest.", "Wavevectors q are in the reciprocal axes of the conventional cell.", "The values leave out spin–orbit coupling.", "The remaining notes are on the crystal's structure and ground state.", "The gap in r²SCAN is typically 20 to 30% too narrow, by our tests."], "values": {"has_imaginary_modes": false, "highest_frequency_cm-1": 1249, "optical_frequencies_at_gamma_cm-1": [41, 41, 78, 78, 97, 104, 104, 105, 106, 106, 124, 124, 128, 134, 134, 142, 145, 150, 150, 153, 154, 187, 187, 190, 195, 195, 206, 212, 217, 221, 221, 226, 227, 227, 237, 237, 271, 279, 279, 280, 280, 288, 311, 313, 313, 322, 322, 379, 380, 380, 400, 400, 418, 419, 419, 422, 435, 436, 436, 442, 546, 546, 547, 547, 560, 569, 574, 574, 579, 581, 592, 592, 632, 632, 632, 638, 638, 651, 994, 994, 1003, 1003, 1024, 1025, 1025, 1027, 1027, 1028, 1034, 1049, 1050, 1050, 1053, 1053, 1070, 1070, 1072, 1072, 1094, 1196, 1211, 1228], "highest_longitudinal_frequency_at_gamma_cm-1": 1247, "frequencies_at_zone_boundary_cm-1": {"q = (0, 0, 3/2)": [23, 23, 74, 78, 78, 86, 86, 88, 88, 93, 109, 109, 114, 122, 122, 123, 125, 125, 137, 151, 152, 153, 153, 174, 177, 183, 183, 190, 203, 203, 206, 214, 214, 226, 226, 230, 230, 231, 233, 273, 273, 274, 286, 286, 295, 317, 317, 319, 319, 388, 388, 388, 391, 391, 392, 413, 426, 426, 428, 430, 430, 431, 445, 547, 547, 549, 549, 564, 566, 578, 582, 582, 583, 585, 585, 635, 635, 636, 636, 645, 651, 996, 996, 999, 999, 1021, 1025, 1025, 1025, 1027, 1027, 1051, 1051, 1053, 1053, 1064, 1069, 1069, 1072, 1073, 1073, 1178, 1193, 1216, 1249], "q = (0, 1/2, 1)": [26, 41, 54, 54, 60, 77, 83, 84, 88, 94, 97, 102, 105, 107, 117, 117, 136, 137, 144, 148, 149, 155, 159, 171, 187, 189, 193, 194, 197, 203, 209, 213, 217, 222, 224, 227, 230, 236, 243, 269, 274, 282, 284, 291, 294, 312, 317, 331, 336, 343, 349, 386, 388, 389, 396, 414, 414, 429, 431, 432, 434, 438, 441, 546, 547, 552, 553, 562, 565, 575, 579, 580, 585, 586, 590, 632, 633, 636, 641, 642, 653, 996, 1000, 1004, 1008, 1020, 1022, 1025, 1025, 1032, 1032, 1036, 1040, 1051, 1052, 1063, 1067, 1069, 1070, 1079, 1079, 1183, 1209, 1216, 1220], "q = (1/2, 0, 1/2)": [33, 33, 62, 70, 75, 78, 80, 81, 87, 96, 100, 104, 116, 117, 121, 122, 127, 142, 145, 145, 149, 153, 162, 177, 180, 185, 189, 193, 194, 197, 200, 208, 215, 219, 226, 227, 230, 233, 247, 272, 277, 283, 285, 295, 298, 315, 318, 334, 339, 346, 349, 383, 386, 396, 399, 412, 414, 426, 429, 434, 435, 438, 441, 546, 548, 552, 552, 562, 563, 576, 577, 582, 582, 591, 591, 632, 632, 634, 637, 643, 653, 994, 1000, 1008, 1008, 1022, 1024, 1025, 1027, 1030, 1033, 1034, 1037, 1052, 1053, 1066, 1068, 1070, 1071, 1076, 1085, 1184, 1210, 1214, 1220]}, "dispersion_cm-1": {"(ζ, 0, 0)": {"ζ = 0": [0, 0, 0, 41, 48, 78, 78, 97, 104, 104, 105, 106, 106, 124, 124, 128, 134, 136, 142, 145, 150, 150, "…", 1094, 1191, 1196, 1211, 1228], "ζ = 3/4*": [29, 33, 48, 72, 74, 78, 83, 87, 93, 97, 103, 107, 109, 112, 122, "…", 1082, 1173, 1206, 1215, 1236], "ζ = 3/2": [26, 41, 54, 54, 60, 77, 83, 84, 88, 94, 97, 102, 105, 107, 117, "…", 1079, 1183, 1209, 1216, 1220]}, "(ζ, ζ, 0)": {"ζ = 0": [0, 0, 0, 41, 48, 78, 78, 97, 104, 104, 105, 106, 106, 124, 124, 128, 134, 136, 142, 145, 150, 150, "…", 1094, 1191, 1196, 1211, 1228], "ζ = 1/3*": [34, 36, 46, 64, 72, 77, 80, 82, 88, 94, 95, 102, 106, 113, 123, "…", 1082, 1191, 1204, 1212, 1221], "ζ = 1/2": [26, 41, 54, 54, 60, 77, 83, 84, 88, 94, 97, 102, 105, 107, 117, "…", 1079, 1183, 1209, 1216, 1220]}, "(0, 0, ζ)": {"ζ = 0": [0, 0, 0, 41, 41, 78, 78, 97, 104, 104, 105, 106, 106, 124, 124, 128, 134, 134, 142, 145, 150, 150, 154, 161, "…", 1094, 1130, 1208, 1228, 1247], "ζ = 3/4*": [29, 29, 48, 48, 54, 80, 80, 94, 100, 100, 101, 117, 117, 120, 120, 126, 126, 132, 142, 143, 152, 152, 152, "…", 1083, 1151, 1206, 1222, 1248], "ζ = 3/2": [23, 23, 74, 78, 78, 86, 86, 88, 88, 93, 109, 109, 114, 122, 122, 123, 125, 125, 137, 151, 152, 153, 153, "…", 1073, 1073, 1178, 1193, 1216, 1249]}}, "density_of_states": {"bin_width_cm-1": 100, "percent_of_modes": [10, 18, 15, 10, 8, 11, 6, 0, 0, 1, 18, 1, 3]}, "mean_frequency_cm-1": 482, "mean_frequency_by_element_cm-1": {"Ba": 80, "Hf": 164, "P": 661, "O": 508}, "debye_temperature_of_the_mean_frequency_K": 926, "widest_gap_cm-1": 340, "branch_groups": [{"branches": 39, "range_cm-1": [0, 248], "kinetic_energy_percent": {"O": 57, "Hf": 27}}, {"branches": 6, "range_cm-1": [268, 298], "kinetic_energy_percent": {"O": 79, "P": 11}}, {"branches": 10, "range_cm-1": [311, 400], "kinetic_energy_percent": {"O": 86}}, {"branches": 8, "range_cm-1": [411, 445], "kinetic_energy_percent": {"O": 98}}, {"branches": 12, "range_cm-1": [544, 593], "kinetic_energy_percent": {"O": 62, "P": 36}}, {"branches": 6, "range_cm-1": [631, 654], "kinetic_energy_percent": {"O": 67, "P": 31}}, {"branches": 20, "range_cm-1": [994, 1094], "kinetic_energy_percent": {"O": 73, "P": 27}}, {"branches": 4, "range_cm-1": [1130, 1249], "kinetic_energy_percent": {"O": 66, "P": 34}}], "zero_point_energy_meV_per_atom": 89.7, "vibrational_free_energy_meV_per_atom": {"50 K": 89, "100 K": 88, "200 K": 78, "298 K": 63, "600 K": -17, "1000 K": -174}, "vibrational_entropy_J_per_K_mol_atoms": {"50 K": 1.8, "100 K": 5.4, "200 K": 12.4, "298 K": 18.3, "600 K": 31.7, "1000 K": 43.2}, "isochoric_heat_capacity_J_per_K_mol_atoms": {"50 K": 3.2, "100 K": 7.4, "200 K": 13.0, "298 K": 16.4, "600 K": 21.5, "1000 K": 23.5}, "isochoric_specific_heat_at_298_K_J_per_g_K": 0.405, "mean_on_site_force_constant_N_per_m": {"Ba": 87, "Hf": 419, "P": 1029, "O": 358}, "rms_displacement_along_one_axis_at_298_K_Å": {"Ba": 0.167, "Hf": 0.067, "P": 0.072, "O": 0.11}, "rms_displacement_along_one_axis_at_0_K_Å": {"Ba": 0.05, "Hf": 0.029, "P": 0.039, "O": 0.061}, "rms_displacement_by_axis_at_298_K_Å": {"Ba": {"c": 0.066, "perpendicular to c": 0.199}, "Hf": {"c": 0.061, "perpendicular to c": 0.069}, "P": {"c": 0.073, "perpendicular to c": 0.072}, "O": {"c": 0.109, "perpendicular to c": 0.11}}}, "structure": {"cell": {"a": 8.625, "c": 24.012}, "sites": [["Ba", "3a", 0, 0, 0], ["Hf", "6c", 0, 0, 0.1508], ["Hf", "6c", 0, 0, 0.3516], ["P", "18f", 0.0037, 0.288, 0.7486], ["O", "18f", -0.0053, 0.8128, 0.9068], ["O", "18f", 0.0223, 0.8194, 0.1982], ["O", "18f", 0.0575, 0.2182, 0.3987], ["O", "18f", 0.0736, 0.2227, 0.7004]], "relaxed_in": "r²SCAN", "starting_structure": "a guess, made by putting other elements into another crystal's structure, and relaxing or resizing it with learned potentials"}, "ground_state": {"method": "r²SCAN", "program": "dft", "energy_above_hull_meV_per_atom": 0, "magnetic_order": "none"}, "notes_on_the_results": {"notes": ["The zone's boundary is listed only where a wave doubles the cell. The softest mode there has 80% of its kinetic energy on Ba and 12% on O, and moves the atoms mostly perpendicular to c. Ba moves furthest."]}, "run_times": {"this_property": ["r²SCAN single point (35 atoms, 32 k-points): 28 s on 4 vCPUs (AMD EPYC).", "r²SCAN single point, 163 runs: from 18 s (35 atoms, 32 k-points) to 45 s (70 atoms, 16 k-points) on 16 vCPUs (AMD EPYC), summing to 81 min.", "r²SCAN DFPT permittivity and Born charges with their ground state (35 atoms, 25 k-points, further k-points of its own for the field's response): 33 s on 16 vCPUs (AMD EPYC).", "phonopy, phonon spectrum and thermal properties from given force constants (35 atoms): 18 s on 4 vCPUs (AMD EPYC).", "phonopy, phonon density of states from given force constants (35 atoms): 8 s on 4 vCPUs (AMD EPYC).", "phonopy, phonon dispersion from given force constants (35 atoms): 3 s on 4 vCPUs (AMD EPYC).", "Together these used 22 vCPU-hours."]}}